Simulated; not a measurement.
{"formula": "Li3Hg2SbO6", "space_group": "C2/m", "property": "Bader charges", "method": {"name": "r²SCAN, with Bader's analysis of the density", "program": "our DFT code", "known_error": "In our tests on over 100 crystals, our DFT code's and VASP's mean charges of an element differed by 0.01 e in the median, and by about 0.3 e at most, in perchlorates, where our DFT code's match a calculation with all the electrons."}, "notes": ["A Bader charge is not an oxidation state: in a salt it's usually smaller, and in an alloy it also counts how the atoms share the space.", "Our own script averages the atoms' charges, and gives any maximum of the density on a bond between two like atoms of a non-metal or metalloid to those atoms.", "The values leave out spin–orbit coupling."], "values": {"mean_charges_e": {"Li": 0.91, "Hg": 1.0, "Sb": 2.96, "O": -1.28}, "mean_basin_volumes_Å3": {"Li": 3.4, "Hg": 18.0, "Sb": 8.9, "O": 14.3}}, "structure": {"cell": {"a": 5.652, "b": 10.072, "c": 5.302, "beta": 110.99}, "sites": [["Li", "2a", 0, 0, 0], ["Li", "4g", 0, 0.3662, 0], ["Hg", "4h", 0, 0.1736, 0.5], ["Sb", "2d", 0, 0.5, 0.5], ["O", "4i", 0.2803, 0, 0.7263], ["O", "8j", 0.2133, 0.3619, 0.7512]], "relaxed_in": "r²SCAN", "starting_structure": "a guess, made by putting other elements into a structure that a learned potential had relaxed, and scaling its cell"}, "ground_state": {"method": "r²SCAN", "program": "our DFT code", "energy_above_hull_meV_per_atom": 109, "magnetic_order": "none"}, "notes_on_the_results": {"notes": ["The remaining notes are on the crystal's structure and ground state.", "At its size, the gap in r²SCAN is typically 20 to 40% too narrow, by our tests, and can be under half the real one."]}, "run_times": {"this_property": ["Our DFT code, r²SCAN single point with Bader charges (12 atoms, 288 k-points): 29 s on 4 vCPUs (Intel Xeon)."]}}